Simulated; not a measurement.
{"series": "On amorphous ZrF₄, one Zr atom takes 2 of a neutral base", "what_changes": "the ligand", "about": "These values are gathered from the members' own records, and the series may have further members that aren't given here. A pair of members is compared in the methods that have both. The methods disagree on it if two put it in opposite orders, each by more than any stated margin, and it's otherwise too close to tell if one is within that margin. Signs are counted likewise. A percentage is null where the mean size is within the margin. Agreement between methods doesn't show that they're right.", "quantities": [{"quantity": "the energy to take up the last ligand, in eV", "methods_and_checks": ["A model of a step in thermal atomic layer etching. Materials and reagents are varied systematically, so this pair needn't be a known or workable etch. Each value is the energy of its equation's right side less the left, so a large positive one is a very unfavourable step. What isn't in square brackets is a gas. Each gas is the one written molecule, though some would condense or form dimers, as those of Al and Ga do strongly. Plane-wave PAW DFT, with no zero-point terms. Learned potentials proposed the structures, r²SCAN+rVV10 converged them, and any other method is a single point on those. RPBE has no dispersion term, so can put a state that dispersion binds, as it does a large adsorbed molecule, far too high. This sort of step hasn't been checked against measurements on surfaces. With two or more ligands on the atom, one search alone can miss a far lower form. "], "members": [{"member": "CO", "note": "[Zr with 1 CO] + CO → [Zr with 2 CO]. Its own record lists a doubt.", "r²SCAN+rVV10": -0.46, "HSE06-D3(BJ)": -0.55, "rev-vdW-DF2": -0.39, "RPBE": -0.04, "ωB97M-V": -0.41}, {"member": "NH₃", "note": "[Zr with 1 NH₃] + NH₃ → [Zr with 2 NH₃]. Its own record lists a doubt.", "r²SCAN+rVV10": -1.39, "HSE06-D3(BJ)": -1.29, "rev-vdW-DF2": -1.22, "RPBE": -0.63, "ωB97M-V": -1.38}, {"member": "PMe₃", "note": "[Zr with 1 PMe₃] + PMe₃ → [Zr with 2 PMe₃]. PMe₃ is trimethylphosphine. By a learned potential, the surface with 2 PMe₃ on its Zr atom is metastable by about 0.6 eV. Its own record lists a doubt.", "r²SCAN+rVV10": -0.97, "HSE06-D3(BJ)": -0.9, "rev-vdW-DF2": -0.69, "ωB97M-V": -0.97}, {"member": "py", "note": "[Zr with 1 py] + pyridine → [Zr with 2 py]. py is pyridine. Its own record lists a doubt.", "r²SCAN+rVV10": -1.53, "HSE06-D3(BJ)": -1.61, "rev-vdW-DF2": -1.37, "RPBE": -0.41, "ωB97M-V": -1.56}]}, {"quantity": "the energy for the atom to leave with its ligands, in eV", "methods_and_checks": ["A model of a step in thermal atomic layer etching. Materials and reagents are varied systematically, so this pair needn't be a known or workable etch. Each value is the energy of its equation's right side less the left, so a large positive one is a very unfavourable step. What isn't in square brackets is a gas. Each gas is the one written molecule, though some would condense or form dimers, as those of Al and Ga do strongly. Plane-wave PAW DFT, with no zero-point terms. Learned potentials proposed the structures, r²SCAN+rVV10 converged them, and any other method is a single point on those. RPBE has no dispersion term, so can put a state that dispersion binds, as it does a large adsorbed molecule, far too high. This sort of step hasn't been checked against measurements on surfaces. With two or more ligands on the atom, one search alone can miss a far lower form. "], "members": [{"member": "CO", "note": "[Zr with 2 CO] → [vacancy] + ZrF₄(CO)₂. Its own record lists a doubt.", "r²SCAN+rVV10": 3.19, "HSE06-D3(BJ)": 3.05, "rev-vdW-DF2": 2.54, "ωB97M-V": 3.15}, {"member": "NH₃", "note": "[Zr with 2 NH₃] → [vacancy] + ZrF₄(NH₃)₂. Its own record lists a doubt.", "r²SCAN+rVV10": 3.95, "HSE06-D3(BJ)": 3.8, "rev-vdW-DF2": 3.26, "ωB97M-V": 3.9}, {"member": "PMe₃", "note": "[Zr with 2 PMe₃] → [vacancy] + ZrF₄(PMe₃)₂. By a learned potential, the surface with 2 PMe₃ on its Zr atom is metastable by about 0.6 eV. Its own record lists a doubt.", "r²SCAN+rVV10": 3.79, "HSE06-D3(BJ)": 3.54, "rev-vdW-DF2": 2.96, "RPBE": 0.4, "ωB97M-V": 3.79}, {"member": "py", "note": "[Zr with 2 py] → [vacancy] + ZrF₄(py)₂. Its own record lists a doubt.", "r²SCAN+rVV10": 3.97, "HSE06-D3(BJ)": 3.84, "rev-vdW-DF2": 3.24, "ωB97M-V": 3.97}]}, {"quantity": "the energy of the whole removal from this site, in eV", "methods_and_checks": ["A model of a step in thermal atomic layer etching. Materials and reagents are varied systematically, so this pair needn't be a known or workable etch. Each value is the energy of its equation's right side less the left, so a large positive one is a very unfavourable step. What isn't in square brackets is a gas. Each gas is the one written molecule, though some would condense or form dimers, as those of Al and Ga do strongly. Plane-wave PAW DFT, with no zero-point terms. Learned potentials proposed the structures, r²SCAN+rVV10 converged them, and any other method is a single point on those. RPBE has no dispersion term, so can put a state that dispersion binds, as it does a large adsorbed molecule, far too high. This sort of step hasn't been checked against measurements on surfaces. With two or more ligands on the atom, one search alone can miss a far lower form. "], "members": [{"member": "CO", "note": "[surface] + 2 CO → [vacancy] + ZrF₄(CO)₂. Its own record lists a doubt.", "r²SCAN+rVV10": 2.35, "HSE06-D3(BJ)": 2.21, "rev-vdW-DF2": 1.91, "ωB97M-V": 2.43}, {"member": "NH₃", "note": "[surface] + 2 NH₃ → [vacancy] + ZrF₄(NH₃)₂. Its own record lists a doubt.", "ωB97M-V": 1.07}, {"member": "PMe₃", "note": "[surface] + 2 PMe₃ → [vacancy] + ZrF₄(PMe₃)₂. Its own record lists a doubt.", "r²SCAN+rVV10": 1.31, "ωB97M-V": 1.4}, {"member": "py", "note": "[surface] + 2 pyridine → [vacancy] + ZrF₄(py)₂. Its own record lists a doubt.", "r²SCAN+rVV10": 0.82, "ωB97M-V": 0.81}]}]}